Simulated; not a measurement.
{"formula": "Ta5Te8", "space_group": "C2/m", "property": "Bader charges", "method": {"name": "r²SCAN+rVV10, with Bader's analysis of the density", "program": "our DFT code", "known_error": "In our tests on over 100 crystals, our DFT code's and VASP's mean charges of an element differed by 0.01 e in the median, and by about 0.3 e at most, in perchlorates, where our DFT code's match a calculation with all the electrons."}, "notes": ["Sites are numbered by element in the order of the structure's list, and are given only where an element's atoms differ by 0.05 e or more.", "A Bader charge is not an oxidation state: in a salt it's usually smaller, and in an alloy it also counts how the atoms share the space.", "Our own script averages the atoms' charges, and gives any maximum of the density on a bond between two like atoms of a non-metal or metalloid to those atoms.", "Electrons between the atoms, as in an electride, count as an atom's unless the density has a maximum there.", "The values leave out spin–orbit coupling.", "The remaining notes are on the crystal's structure and ground state.", "The magnetic orders were compared without spin–orbit coupling, which is strong on Ta, and can change which is lowest.", "r²SCAN+rVV10 can give a metal moments that are too large, or that the real one lacks, and can choose the wrong order."], "caution": "The crystal's structure or ground state is in some doubt; see the notes after the results.", "values": {"mean_charges_e": {"Ta": 1.15, "Te": -0.72}, "charges_of_unlike_sites_e": {"Ta1": 1.24, "Ta2": 1.08, "Ta3": 1.19, "Te1": -0.77, "Te2": -0.62, "Te3": -0.75}, "mean_basin_volumes_Å3": {"Ta": 16.3, "Te": 31.4}}, "structure": {"cell": {"a": 13.019, "b": 7.769, "c": 9.18, "beta": 134.25}, "sites": [["Ta", "2a", 0, 0, 0], ["Ta", "4h", 0, 0.3131, 0.5], ["Ta", "4i", 0.2923, 0, 0.5072], ["Te", "4i", 0.0102, 0, 0.7024], ["Te", "4i", 0.4169, 0, 0.1799], ["Te", "8j", 0.2046, 0.2619, 0.2405]], "relaxed_in": "r²SCAN+rVV10", "starting_structure": "a guess, made by putting other elements into another crystal's structure, and relaxing or resizing it with learned potentials"}, "ground_state": {"method": "r²SCAN+rVV10", "program": "our DFT code", "energy_above_hull_meV_per_atom": 52, "magnetic_order": "ferromagnetic", "kind_of_order_is_decided_in_this_method": false}, "notes_on_the_results": {"notes": ["The remaining notes are on the crystal's structure and ground state.", "The magnetic order is undecided, since the lowest states are too close to rank with confidence."]}, "run_times": {"this_property": ["Our DFT code, r²SCAN+rVV10 single point with Bader charges (13 atoms, 256 k-points, spin-polarised): 95 s on 16 vCPUs (AMD EPYC)."]}}